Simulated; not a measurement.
{"film": "amorphous In–Ga–Zn oxide (In:Ga:Zn = 1:3:2)", "defect": "one added Cl", "series": "Added Cl atoms in amorphous In–Ga–Zn oxide (In:Ga:Zn = 1:3:2), from site to site", "method": "Plane-wave PAW DFT in our DFT code, at the one k-point (¼, ¼, ¼) and at the film's own fixed lattice. r²SCAN found the structures, with the middle of a smooth cutoff at 330 eV in the searches and then at 540 eV. HSE06, DD-PBE0 and HISS are single points at those structures, at 510 eV. DD-PBE0 has 1/ε∞ = 0.294 of exact exchange, by the film's calculated ε∞, and HISS is a double range-separated hybrid. An even number of electrons was relaxed without spin, and then tested for a lower magnetic state in r²SCAN, but not in the hybrids. \"HSE06, relaxed\" is no single point, but has each structure converged again in HSE06. At each charge DFT relaxed starting structures about the site. Where a first round of those gave a form of the wanted sort, with an even number of electrons, a learned potential proposed more. The lowest form of that sort was taken, which needn't be the lowest in the cell. Where hops were searched, it then settled, step by step, into any lower minimum that it reaches with its charge kept, either over less than 0.2 eV or, if that minimum is no hop away, by a way no higher than its lowest hop. The film wasn't annealed about it. Only the ion Cl⁻ was searched, between the film's atoms or in the place of an O that it pushes out. The first starts lay within about 3.5 Å of the chosen O, and were followed wherever they relaxed to. A hop moves the defect by over 1.5 Å, or changes which anions are bonded to each other. It keeps its charge all the way, and in r²SCAN has a barrier back of at least 0.15 eV. Ways on which the charge leaves for a band weren't aimed at, and don't count. A move of under 2.5 Å counts only if the ion both loses a metal and gains one. Changing places with an O was hardly searched. A hop may only cross the void that it's in, and leaving that can take several times as much, so the lowest doesn't show how mobile it is. A hop's barrier is r²SCAN's highest saddle over the start, with no zero-point energy or correction for images. Where it has several, those within 0.1 eV of that one were tested too, and some lower ones, as where its prefactor is large. Its rate adds the waiting time over any of them that lengthens the wait by a quarter or more in some method. An untested one may still be the slowest. A rate is along that one way, and counts no time in any minimum but the start. A hop's end may fall further. A single hop may be undone, so these aren't the activation energies of diffusion. Climbing-image nudged elastic bands (NEBs) ran towards the likeliest neighbouring minima. A saddle was sought at each hump, and any that converged was relaxed down both sides, until saddles, or NEBs with no hump, joined the two ends, or a few rounds had run. The lowest hops found are given, with each sort of end in turn. Rates are from harmonic transition-state theory with quantum modes and no thermal expansion, times Skodje and Truhlar's tunnelling factor for a parabolic barrier. A prefactor is one saddle's rate divided by exp(−barrier/kT), so it includes the zero-point energy, which the barrier leaves out. Every method's rate has r²SCAN's prefactor, in which any other mode within 15 cm⁻¹ of zero counts as 15. The modes are the whole cell's, at the lower cutoff. Structures and charges are r²SCAN's. A way that was still unjoined after a few rounds of NEBs was dropped, unless those put it under every joined hop, in which case more were run. In, Ga and Zn count as bonded to O, F or N within 2.65, 2.35 and 2.5 Å, and to Cl within 0.35 more. Two anions are bonded within 2.1 Å, or 2.3 with Cl. A metal's count of O leaves out an added O₂. Its bond to O is broken or made if it passes that length by 0.15 Å on both sides.", "film's_making": "The film is modelled by 8 cubic, periodic and stoichiometric cells of 168 atoms, with no surface and no hydrogen of their own. A learned potential cooled each from a melt, at 10 K/ps from 1,900 to 700 K, at no pressure. r²SCAN relaxed the cells to zero pressure, though a cube keeps a shear stress of about 1 GPa, and aged them: it put a vacancy (neutral, and +2) or a proton at each O, or a hydride beside each metal atom, relaxed, undid that and relaxed again, and kept any form that was over 0.04 eV lower with no O–O or metal–metal bond. A wider search can still find lower ones. A sputtered or ALD film isn't made so, and its structure may differ.", "known_errors": "At 14 sites of seven such defects in two compositions, r²SCAN's search was repeated with about twice the starts and paths. Two, of F and Cl in an O's place, found lower starts and hadn't ended. Of the others' 14 lowest barriers, eight stayed within 0.05 eV, and six fell, by 3 to 23%, so a lower hop is often missed. Converged again in cells four times as large, in r²SCAN at the lower cutoff, 13 barriers moved by 0.06 eV (root mean square; 4% of their mean), and one of them by about 20%. Another, which moves 26 atoms, didn't converge there. At the same structures, 94 r²SCAN barriers, none of them O₂'s, differed in VASP by 0.05 eV (root mean square; 4% of their mean), and the oxide ion's by 9%. Against the RPA at the same structures, 131 barriers of F, Cl, N₂ and the oxide ion differed by 8% in r²SCAN, 4% in HSE06, 5% in DD-PBE0 and 14% in HISS (root mean squares, over their mean of 1.3 eV). These defects' prefactors weren't tested, and nor was the harmonic approximation.", "lab_check": "We know of no measured barrier or rate that is surely this defect's, so these values are unchecked.", "cell": {"atoms": "In12 Ga36 Zn24 O96", "side_Å": 12.93, "film's_density_g/cm³": 5.48}, "site": "cell 7, site 104, an O that was chosen at random, apart from its cell's others", "charges": [{"charge": "−1", "start": {"it_is": "a chloride ion", "its_anions": [{"atom": "Cl", "its_metals_(and_how_many_O_each_has)": "Ga at 2.40 Å (4 O), Zn at 2.68 Å (5 O)", "Bader_charge_e": -0.71}]}, "search": "21 relaxations at neighbouring places, 25 NEBs and 22 saddles, some of which may be the same", "hops": [{"hop": "Cl moves to another place", "its_move_Å": 3.47, "its_metals": {"kept": "none", "lost": "GaZn", "gained": "In2Ga"}, "saddles_on_the_way": 1, "film's_change": {"furthest_move": "Cl by 3.47 Å", "move_over_0.5_Å": "1 Cl, 4 O, 1 In, 1 Zn and 1 Ga", "bonds_broken": "1 In–O, 2 Ga–O and 1 Zn–O", "bonds_made": "1 In–O and 1 Zn–O"}, "saddle": {"its_unstable_mode_moves_most": "Cl", "its_anions": [{"atom": "Cl", "its_metals_(and_how_many_O_each_has)": "In at 2.46 Å (5 O), In at 2.72 Å (4 O), Zn at 2.80 Å (5 O)", "Bader_charge_e": -0.66}], "atoms_within_3.5_Å_of_the_moving_Cl_xyz": "Cl 0.00 0.00 0.00; In -2.43 -0.15 -0.33; O 1.39 1.68 1.58; In 1.25 2.39 -0.35; Ga -1.00 1.19 2.31; O 0.15 -1.55 -2.32; Zn 1.79 -0.20 2.15; O -1.89 -1.91 0.99; O 0.90 1.62 -2.23; O -0.18 -0.29 3.02; Ga 1.08 -0.09 -2.89; O -2.61 0.83 1.50; Ga -0.75 -2.19 2.42; O -2.32 0.43 -2.39; O 1.08 -2.44 2.07", "imaginary_wavenumber_cm⁻¹": 98}, "end": {"it_is": "a chloride ion", "its_anions": [{"atom": "Cl", "its_metals_(and_how_many_O_each_has)": "Ga at 2.39 Å (4 O), In at 2.44 Å (5 O), In at 2.55 Å (4 O)", "Bader_charge_e": -0.66}]}, "end_over_the_start_eV": {"r²SCAN": 1.69, "HSE06": 1.67, "DD-PBE0": 1.66, "HISS": 1.6, "HSE06, relaxed": 1.68}, "barrier_eV": {"r²SCAN": 2.0, "HSE06": 1.99, "DD-PBE0": 1.97, "HISS": 1.93, "HSE06, relaxed": 2.0}, "barrier's_range_across_methods": {"eV": 0.08, "percent_of_their_mean": 4}, "zero-point_change_eV": 0.02, "rates": {"100 °C": {"prefactor_THz": 2.3, "log10_of_the_rate_per_second": {"r²SCAN": -14.7, "HSE06": -14.5, "DD-PBE0": -14.3, "HISS": -13.7, "HSE06, relaxed": -14.6}, "range_in_decades": 1.0}, "250 °C": {"prefactor_THz": 2.8, "log10_of_the_rate_per_second": {"r²SCAN": -6.8, "HSE06": -6.7, "DD-PBE0": -6.5, "HISS": -6.1, "HSE06, relaxed": -6.8}, "range_in_decades": 0.7}, "400 °C": {"prefactor_THz": 3.1, "log10_of_the_rate_per_second": {"r²SCAN": -2.5, "HSE06": -2.4, "DD-PBE0": -2.3, "HISS": -1.9, "HSE06, relaxed": -2.5}, "range_in_decades": 0.6}}}, {"hop": "Cl moves to another place", "its_move_Å": 4.38, "its_metals": {"kept": "none", "lost": "GaZn", "gained": "Ga2Zn"}, "saddles_on_the_way": 1, "film's_change": {"furthest_move": "Cl by 4.38 Å", "move_over_0.5_Å": "1 Cl, 7 O and 1 Ga", "bonds_broken": "1 Ga–O", "bonds_made": "2 Ga–O and 3 Zn–O"}, "saddle": {"its_unstable_mode_moves_most": "O", "its_anions": [{"atom": "Cl", "its_metals_(and_how_many_O_each_has)": "Ga at 2.36 Å (4 O), Zn at 2.76 Å (4 O)", "Bader_charge_e": -0.67}], "moving_O's_metals": "Ga at 1.78 Å (4 O), Zn at 1.88 Å (4 O)", "atoms_within_3.5_Å_of_the_moving_O_xyz": "O 0.00 0.00 0.00; Ga 1.47 -0.46 -0.90; Zn -1.75 -0.06 -0.69; O -2.16 1.38 0.88; O 2.71 0.45 0.17; Ga -1.04 2.75 0.23; O 1.54 -2.34 -1.00; Cl -0.29 -0.48 -2.99; Ga -1.74 0.57 2.53; O 0.73 3.00 0.55; O -2.72 -1.70 -0.40; O -0.80 -0.88 3.09; Zn 0.97 -3.10 0.71; In 2.68 -0.43 1.96", "imaginary_wavenumber_cm⁻¹": 80}, "end": {"it_is": "a chloride ion", "its_anions": [{"atom": "Cl", "its_metals_(and_how_many_O_each_has)": "Ga at 2.35 Å (4 O), Ga at 2.56 Å (4 O), Zn at 2.71 Å (4 O)", "Bader_charge_e": -0.66}]}, "end_over_the_start_eV": {"r²SCAN": 1.56, "HSE06": 1.59, "DD-PBE0": 1.64, "HISS": 1.85, "HSE06, relaxed": 1.6}, "barrier_eV": {"r²SCAN": 2.05, "HSE06": 2.1, "DD-PBE0": 2.16, "HISS": 2.36, "HSE06, relaxed": 2.1}, "barrier's_range_across_methods": {"eV": 0.31, "percent_of_their_mean": 14}, "zero-point_change_eV": -0.06, "rates": {"100 °C": {"prefactor_THz": 23.0, "log10_of_the_rate_per_second": {"r²SCAN": -14.4, "HSE06": -15.0, "DD-PBE0": -15.7, "HISS": -18.5, "HSE06, relaxed": -15.1}, "range_in_decades": 4.2}, "250 °C": {"prefactor_THz": 17.0, "log10_of_the_rate_per_second": {"r²SCAN": -6.5, "HSE06": -7.0, "DD-PBE0": -7.5, "HISS": -9.5, "HSE06, relaxed": -7.0}, "range_in_decades": 3.0}, "400 °C": {"prefactor_THz": 16.0, "log10_of_the_rate_per_second": {"r²SCAN": -2.2, "HSE06": -2.5, "DD-PBE0": -2.9, "HISS": -4.5, "HSE06, relaxed": -2.6}, "range_in_decades": 2.3}}}], "barriers_of_the_other_hops_that_were_found,_in_r²SCAN_at_the_lower_cutoff_eV": [2.11, 2.22, 2.35, 2.38, 2.48, 2.92]}], "note_on_the_runs": "A run of rough relaxations has up to four, with the time of all and the steps of the longest.", "run_times": ["rough r²SCAN relaxations of a search, in our DFT code, 6 runs (169 atoms): 467 to 2,887 s each on 4 vCPUs (AMD EPYC, Intel Xeon).", "rough r²SCAN bands, with their saddles and descents, in our DFT code, 25 runs (169 atoms): 309 to 4,924 s each on 4 vCPUs (AMD EPYC, AMD EPYC 9755, Intel Xeon).", "r²SCAN saddle search and single point, in our DFT code, 2 runs (169 atoms): 407 to 454 s each on 8 vCPUs (Intel Xeon).", "single points in HSE06, DD-PBE0, HISS, with the search for lower states, in our DFT code, 4 runs (169 atoms): 40 to 47 s each on one H100.", "HSE06 saddle search and single point, in our DFT code, 2 runs (169 atoms): 26 to 27 s each on one H100.", "r²SCAN relaxation and single point, in our DFT code, 2 runs (169 atoms): 194 to 277 s each on 8 vCPUs (AMD EPYC, AMD EPYC 9755).", "HSE06 relaxation and single point, in our DFT code, 2 runs (169 atoms): 25 s each on one H100.", "the whole cell's rough r²SCAN force constants, by finite differences, in our DFT code, 3 runs (169 atoms): 177 to 232 s each on one H100."]}